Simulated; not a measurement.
{"material": "F-43m GaSb(110) on Fd-3m La₂Hf₂O₇(110)", "family": "junctions of semiconductors and insulators", "design": {"substrate": "La2Hf2O7", "film": "GaSb", "fit": 1}, "method": "One abrupt interface between two stoichiometric slabs in vacuum, at 0 K, with the film strained to the substrate. Indices are on the axes of each space group's standard setting. Each crystal was relaxed beforehand in r²SCAN+rVV10 in VASP. The learned potential PET-MAD ranked its faces and endings, and with D3 chose the arrangement, and but for magnetic metals and some other magnets set the film's thinning and inner displacements and each slab's far face, which DFT holds as they are. r²SCAN+rVV10 in our DFT code (PAW, 480 eV, dipole correction) relaxed up to 6 Å on each side of the interface, and the same atoms of each slab alone, for up to three pairs of endings. The values are those of the pair with the highest work of separation less the cost of its two cuts, which is the potential's less what the bare slabs gain in DFT. Band edges are those of the unstrained bulk crystals in HSE06, plus any spin–orbit shift from r²SCAN in VASP, lined up by the atoms' potentials in each slab's middle, and followed to the interface along any field there.", "check_against_measurements": {"summary": "The valence offsets were compared with published measurements on 103 pairs, whatever face was measured, and the conduction offsets on 40, many of them derived from measured gaps. They were 0.91 and 0.93 eV off (root mean square). Half of the valence offsets were within 0.38 eV, but 19 missed by over 1 eV, and the worst by 3.9 eV. Sorted afterwards, those with a face that is said to be made neutral by a partly filled plane, or with a warning of a field, did no better than predicting no change, and those with a gap of over 6 eV were about 1.2 eV off. The work and the dipole are unchecked. About a fifth of the library was added after this comparison: most of its magnets, ordered alloys and semimetals, every crystal of over 24 atoms, and those with Pr, Nd or a noble gas.", "properties": {"valence offset": {"bar": "missed, with a mean error in a change of 0.92 eV, against a bar of 0.35 and 1.76 for predicting no change", "least_change_taken_as_resolved": "0.95 eV"}, "conduction offset": {"bar": "missed, with a mean error in a change of 0.70 eV, against a bar of 0.35 and 1.42 for predicting no change", "least_change_taken_as_resolved": "0.95 eV"}}}, "known_limit": "Our DFT code often warns that a k-mesh, which is shifted off Γ, lacks the crystal's symmetry. For 107 bulk crystals with that warning, the HSE06 gaps were within 0.1 eV of VASP's. Its effect on the slabs is untested.", "warnings": ["Nothing tests how far the two crystals would react in time, or whether this interface could be grown. Other faces, endings or oxygen contents can give very different values."], "caution": "Some of these results are doubtful; see the notes after them.", "substrate": {"formula": "La2Hf2O7", "space_group": "Fd-3m", "lattice_lengths_A": [10.736, 10.736, 10.736], "face": "(110)", "cells_in_the_ending": 1, "outer_planes_before_relaxing": "O₂, LaHf at 0.3 Å, O₂ at 0.7 Å, La₂Hf₂O₆ at 2.2 Å (the cut goes through a plane of O₄, and leaves it partly filled, with O₂)", "on_the_relaxed_bare_face": "each element's outermost atom lies at a depth of 0.0 Å for O, 0.2 Å for La and 0.3 Å for Hf", "hse06_gap_eV": 5.9, "r2scan_rvv10_gap_without_spin_orbit_coupling_eV": 4.76, "spin_orbit_coupling_included": true, "bare_ionisation_energy_eV": 6.66, "bare_electron_affinity_eV": 0.76}, "film": {"formula": "GaSb", "space_group": "F-43m", "lattice_lengths_A": [6.11, 6.11, 6.11], "face": "(110)", "cells_in_the_ending": 1, "outer_planes_before_relaxing": "GaSb, GaSb at 2.2 Å", "on_the_relaxed_bare_face": "each element's outermost atom lies at a depth of 0.0 Å for Sb and 0.8 Å for Ga", "note": "The lattice lengths are the unstrained crystal's, and the bare levels the strained film's.", "hse06_gap_eV": 0.61, "r2scan_rvv10_gap_without_spin_orbit_coupling_eV": 0.49, "spin_orbit_coupling_included": true, "bare_ionisation_energy_eV": 4.61, "bare_electron_affinity_eV": 3.99}, "fit": "3 cells of GaSb(110) on 1 of La₂Hf₂O₇(110), with [1-1-2] along [1-10], in 81.5 Å² and 176 atoms; the film is strained by +1.5% and +1.5% in the plane and −0.7% along its normal", "values": {"valence_offset_eV": 3.42, "conduction_offset_eV": -1.87, "work_of_separation_J_per_m2": 0.5, "shortest_distance_across_A": 1.89, "interface_dipole_eV": 1.37, "alignment": "straddling (type I), with the lower conduction edge in GaSb and the higher valence edge in GaSb"}, "standard_errors": {}, "definitions": {"valence_offset_eV": "The film's valence edge less the substrate's.", "conduction_offset_eV": "The film's conduction edge less the substrate's.", "work_of_separation_J_per_m2": "The energy to part the interface into two relaxed slabs, with the film still strained.", "shortest_distance_across_A": "The shortest distance between an atom of the substrate and one of the film.", "interface_dipole_eV": "How far joining raises the film's levels against the substrate's, from where a common vacuum level puts them."}, "search": ["the learned potential PET-MAD, with D3's dispersion, relaxed 32 placings, and has a work of separation of 0.48 J/m² for this one", "La₂Hf₂O₇ ends, before relaxing and in one cell of its face, in O₂, LaHf at 0.3 Å, O₂ at 0.7 Å, La₂Hf₂O₆ at 2.2 Å (the cut goes through a plane of O₄, and leaves it partly filled, with O₂)", "GaSb ends, before relaxing and in one cell of its face, in GaSb, GaSb at 2.2 Å"], "other_endings": [], "bonding": "shortest distance across 1.89 Å (Ga–O, the film's atom first); contacts within 1.17 times their covalent radii and 0.7 Å of both atoms' shortest: Ga–O 2.5 per nm² at 1.89–1.99 Å, Sb–Hf 1.2 per nm² at 3.11 Å, Sb–La 3.7 per nm² at 3.39–3.82 Å", "structure": {"cell_A": [[7.592, 0.0, 0.0], [0.0, 10.736, 0.0], [0.0, 0.0, 56.0]], "symbols": "O O La Hf O O La La Hf Hf O O O O O O O O O O La La Hf Hf O O O O La La Hf Hf O O O O O O O O O O La La Hf Hf O O O O La La Hf Hf O O O O O O O O O O La La Hf Hf O O O O La La Hf Hf O O O O O O O O O O La La Hf Hf O O O O La La Hf Hf O O O O O O O O La Hf O O Ga Sb Ga Sb Ga Sb Ga Sb Ga Sb Ga Sb Ga Sb Ga Sb Ga Sb Ga Sb Ga Sb Ga Sb Ga Sb Ga Sb Ga Sb Ga Sb Ga Sb Ga Sb Ga Sb Ga Sb Ga Sb Ga Sb Ga Sb Ga Sb Ga Sb Ga Sb Ga Sb Ga Sb Ga Sb Ga Sb Ga Sb Ga Sb Ga Sb", "substrate_atoms": 110, "positions_from_the_learned_potential_A": [[5.9, 8.11, 6.61], [1.69, 8.11, 6.61], [3.79, 9.57, 6.82], [7.59, 9.23, 6.95], [1.48, 0.01, 7.17], [6.12, 0.01, 7.17], [1.92, 6.7, 8.58], [5.67, 6.7, 8.58], [1.8, 1.2, 8.77], [5.79, 1.2, 8.77], [3.79, 8.3, 8.64], [0.0, 5.51, 8.72], [0.0, 2.12, 8.7], [3.8, 0.72, 8.45], [0.0, 8.55, 8.76], [3.8, 5.18, 8.69], [1.58, 10.7, 10.27], [2.26, 2.7, 10.14], [5.34, 2.7, 10.13], [6.01, 10.7, 10.27], [7.59, 4.04, 10.43], [3.8, 9.26, 10.68], [7.59, 9.32, 10.66], [3.79, 4.1, 10.46], [6.01, 8.07, 10.95], [5.35, 5.36, 10.96], [2.24, 5.36, 10.96], [1.58, 8.07, 10.95], [5.69, 1.34, 12.48], [1.9, 1.34, 12.48], [5.69, 6.71, 12.48], [1.9, 6.71, 12.48], [7.59, 2.68, 12.48], [3.8, 10.74, 12.48], [3.8, 7.57, 12.48], [0.0, 5.85, 12.48], [3.8, 3.16, 12.48], [0.0, 10.26, 12.48], [5.35, 5.37, 14.04], [6.03, 8.05, 14.04], [1.56, 8.05, 14.04], [2.24, 5.37, 14.04], [3.8, 9.39, 14.38], [0.0, 4.03, 14.38], [3.8, 4.03, 14.38], [0.0, 9.39, 14.38], [2.24, 2.68, 14.72], [1.56, 10.74, 14.72], [6.03, 10.74, 14.72], [5.35, 2.68, 14.72], [1.9, 6.71, 16.28], [5.69, 6.71, 16.28], [1.9, 1.34, 16.28], [5.69, 1.34, 16.28], [3.8, 8.05, 16.28], [0.0, 5.37, 16.28], [0.0, 2.2, 16.28], [3.8, 0.48, 16.28], [0.0, 8.53, 16.28], [3.8, 4.89, 16.28], [1.56, 0.0, 17.83], [2.24, 2.68, 17.83], [5.35, 2.68, 17.83], [6.03, 0.0, 17.83], [0.0, 4.03, 18.17], [3.8, 9.39, 18.17], [0.0, 9.39, 18.17], [3.8, 4.03, 18.17], [6.03, 8.05, 18.51], [5.35, 5.37, 18.51], [2.24, 5.37, 18.51], [1.56, 8.05, 18.51], [5.68, 1.4, 20.02], [1.95, 1.42, 20.05], [5.71, 6.67, 20.06], [1.88, 6.67, 20.06], [7.59, 2.71, 20.1], [3.84, 10.73, 20.08], [3.78, 7.54, 20.06], [7.59, 5.84, 20.05], [3.84, 3.18, 20.1], [7.54, 10.29, 20.08], [5.34, 5.37, 21.61], [6.03, 8.15, 21.49], [1.56, 8.05, 21.6], [2.21, 5.36, 21.62], [3.81, 9.18, 21.87], [7.58, 4.08, 22.11], [3.79, 4.12, 22.11], [0.01, 9.35, 21.9], [2.26, 2.7, 22.31], [1.68, 10.73, 22.14], [6.05, 10.71, 22.52], [5.38, 2.74, 22.48], [1.86, 6.66, 23.92], [5.57, 6.62, 24.23], [1.88, 1.2, 23.69], [5.83, 1.36, 23.86], [3.7, 8.24, 23.96], [7.51, 5.47, 23.85], [0.1, 2.13, 23.92], [3.84, 0.97, 24.3], [7.52, 8.43, 23.75], [3.73, 5.12, 23.88], [1.53, 10.38, 24.89], [6.16, 0.27, 25.73], [3.87, 9.73, 25.78], [7.53, 9.24, 25.54], [5.74, 8.39, 25.81], [1.0, 7.62, 26.1], [4.14, 4.39, 48.63], [3.92, 6.92, 49.39], [5.03, 7.69, 47.09], [7.54, 6.78, 46.98], [1.26, 7.71, 44.85], [3.79, 6.81, 44.87], [5.05, 7.7, 42.71], [5.03, 10.38, 42.71], [1.25, 7.7, 40.57], [3.77, 6.8, 40.57], [5.05, 7.7, 38.42], [5.03, 10.38, 38.42], [1.25, 7.7, 36.28], [3.77, 6.8, 36.28], [5.05, 7.7, 34.13], [5.03, 10.38, 34.13], [1.26, 7.66, 31.98], [3.8, 6.84, 31.96], [5.05, 7.7, 29.74], [5.09, 10.41, 29.67], [1.43, 7.69, 27.94], [3.83, 6.68, 27.62], [6.68, 0.81, 48.63], [6.45, 3.34, 49.39], [7.56, 4.11, 47.09], [2.48, 3.21, 46.98], [3.79, 4.13, 44.85], [6.32, 3.23, 44.87], [7.58, 4.12, 42.71], [7.56, 6.8, 42.71], [3.78, 4.12, 40.57], [6.3, 3.22, 40.57], [7.58, 4.12, 38.42], [7.56, 6.8, 38.42], [3.78, 4.12, 36.28], [6.3, 3.22, 36.28], [7.58, 4.12, 34.13], [7.56, 6.8, 34.13], [3.79, 4.17, 32.01], [6.29, 3.21, 31.96], [7.49, 4.1, 29.74], [7.53, 6.75, 29.87], [4.12, 4.19, 28.27], [6.46, 3.49, 27.36], [1.61, 7.97, 48.63], [1.39, 10.49, 49.39], [2.5, 0.53, 47.09], [5.01, 10.36, 46.98], [6.32, 0.55, 44.85], [1.26, 10.39, 44.87], [2.52, 0.54, 42.71], [2.5, 3.22, 42.71], [6.31, 0.54, 40.57], [1.24, 10.38, 40.57], [2.52, 0.54, 38.42], [2.5, 3.22, 38.42], [6.31, 0.54, 36.28], [1.24, 10.38, 36.28], [2.52, 0.54, 34.13], [2.5, 3.22, 34.13], [6.29, 0.52, 31.92], [1.21, 10.33, 32.08], [2.61, 0.53, 30.09], [2.43, 3.16, 29.95], [6.57, 0.87, 27.58], [1.37, 10.42, 28.02]], "relaxed_positions_A": [[5.9, 8.11, 6.61], [1.69, 8.11, 6.61], [3.79, 9.57, 6.82], [7.59, 9.23, 6.95], [1.48, 0.01, 7.17], [6.12, 0.01, 7.17], [1.92, 6.7, 8.58], [5.67, 6.7, 8.58], [1.8, 1.2, 8.77], [5.79, 1.2, 8.77], [3.79, 8.3, 8.64], [0.0, 5.51, 8.72], [0.0, 2.12, 8.7], [3.8, 0.72, 8.45], [0.0, 8.55, 8.76], [3.8, 5.18, 8.69], [1.58, 10.7, 10.27], [2.26, 2.7, 10.14], [5.34, 2.7, 10.13], [6.01, 10.7, 10.27], [7.59, 4.04, 10.43], [3.8, 9.26, 10.68], [7.59, 9.32, 10.66], [3.79, 4.1, 10.46], [6.01, 8.07, 10.95], [5.35, 5.36, 10.96], [2.24, 5.36, 10.96], [1.58, 8.07, 10.95], [5.69, 1.34, 12.48], [1.9, 1.34, 12.48], [5.69, 6.71, 12.48], [1.9, 6.71, 12.48], [7.59, 2.68, 12.48], [3.8, 10.74, 12.48], [3.8, 7.57, 12.48], [0.0, 5.85, 12.48], [3.8, 3.16, 12.48], [0.0, 10.26, 12.48], [5.35, 5.37, 14.04], [6.03, 8.05, 14.04], [1.56, 8.05, 14.04], [2.24, 5.37, 14.04], [3.8, 9.39, 14.38], [0.0, 4.03, 14.38], [3.8, 4.03, 14.38], [0.0, 9.39, 14.38], [2.24, 2.68, 14.72], [1.56, 10.74, 14.72], [6.03, 10.74, 14.72], [5.35, 2.68, 14.72], [1.9, 6.71, 16.28], [5.69, 6.71, 16.28], [1.9, 1.34, 16.28], [5.69, 1.34, 16.28], [3.8, 8.05, 16.28], [0.0, 5.37, 16.28], [0.0, 2.2, 16.28], [3.8, 0.48, 16.28], [0.0, 8.53, 16.28], [3.8, 4.89, 16.28], [1.56, 0.0, 17.83], [2.24, 2.68, 17.83], [5.35, 2.68, 17.83], [6.03, 0.0, 17.83], [0.0, 4.03, 18.17], [3.8, 9.39, 18.17], [0.0, 9.39, 18.17], [3.8, 4.03, 18.17], [6.03, 8.05, 18.51], [5.35, 5.37, 18.51], [2.24, 5.37, 18.51], [1.56, 8.05, 18.51], [5.68, 1.4, 20.03], [1.95, 1.42, 20.06], [5.7, 6.67, 20.07], [1.88, 6.67, 20.06], [7.59, 2.71, 20.11], [3.83, 10.73, 20.09], [3.78, 7.54, 20.07], [7.59, 5.85, 20.05], [3.84, 3.19, 20.1], [7.54, 10.3, 20.08], [5.34, 5.37, 21.62], [6.03, 8.14, 21.5], [1.55, 8.05, 21.61], [2.21, 5.36, 21.63], [3.81, 9.19, 21.87], [7.58, 4.07, 22.12], [3.79, 4.12, 22.11], [0.01, 9.35, 21.9], [2.26, 2.69, 22.31], [1.68, 10.73, 22.15], [6.04, 10.71, 22.5], [5.38, 2.74, 22.48], [1.85, 6.67, 23.93], [5.57, 6.63, 24.22], [1.88, 1.21, 23.69], [5.83, 1.35, 23.85], [3.7, 8.25, 23.96], [7.51, 5.49, 23.84], [0.1, 2.13, 23.92], [3.84, 0.97, 24.3], [7.51, 8.46, 23.77], [3.73, 5.12, 23.89], [1.53, 10.39, 24.9], [6.18, 0.28, 25.73], [3.86, 9.74, 25.78], [7.53, 9.24, 25.56], [5.75, 8.38, 25.83], [1.03, 7.65, 26.11], [4.16, 4.38, 48.63], [3.94, 6.91, 49.4], [5.04, 7.68, 47.09], [7.56, 6.78, 46.98], [1.28, 7.7, 44.85], [3.8, 6.8, 44.88], [5.06, 7.69, 42.72], [5.05, 10.37, 42.72], [1.27, 7.69, 40.57], [3.78, 6.79, 40.57], [5.06, 7.69, 38.43], [5.05, 10.37, 38.43], [1.27, 7.69, 36.28], [3.78, 6.79, 36.28], [5.06, 7.69, 34.14], [5.05, 10.37, 34.14], [1.26, 7.65, 31.99], [3.81, 6.84, 31.96], [5.05, 7.7, 29.76], [5.11, 10.41, 29.66], [1.46, 7.73, 27.95], [3.85, 6.67, 27.64], [6.69, 0.8, 48.63], [6.47, 3.33, 49.4], [7.57, 4.1, 47.09], [2.5, 3.2, 46.98], [3.81, 4.12, 44.85], [6.33, 3.22, 44.88], [7.59, 4.11, 42.72], [7.58, 6.79, 42.72], [3.8, 4.11, 40.57], [6.31, 3.21, 40.57], [7.59, 4.11, 38.43], [7.58, 6.79, 38.43], [3.8, 4.11, 36.28], [6.31, 3.21, 36.28], [7.59, 4.11, 34.14], [7.58, 6.79, 34.14], [3.81, 4.17, 32.02], [6.3, 3.2, 31.97], [7.5, 4.11, 29.78], [7.54, 6.77, 29.86], [4.1, 4.16, 28.28], [6.46, 3.47, 27.38], [1.63, 7.96, 48.63], [1.4, 10.49, 49.4], [2.51, 0.52, 47.09], [5.03, 10.36, 46.98], [6.34, 0.54, 44.85], [1.27, 10.38, 44.88], [2.53, 0.54, 42.72], [2.52, 3.21, 42.72], [6.33, 0.54, 40.57], [1.25, 10.37, 40.57], [2.53, 0.54, 38.43], [2.52, 3.21, 38.43], [6.33, 0.54, 36.28], [1.25, 10.37, 36.28], [2.53, 0.54, 34.14], [2.52, 3.21, 34.14], [6.31, 0.51, 31.93], [1.22, 10.31, 32.11], [2.62, 0.52, 30.14], [2.42, 3.16, 29.97], [6.59, 0.85, 27.59], [1.41, 10.46, 28.02]], "largest_force_eV_per_A": 0.066}, "notes_on_the_results": {"warnings": ["La₂Hf₂O₇'s bare levels, and so the dipole, are those of its partly filled plane, and may be far from a real surface's. So may the line-up, where the crystals hardly bond."]}, "run_times": ["structure search with the learned potential PET-MAD and D3 (176 atoms): 410 s on 16 vCPUs (AMD EPYC).", "r²SCAN+rVV10 potentials and edges of a bulk crystal in our DFT code, 2 runs (2 to 22 atoms): 4 to 9 s each on 16 vCPUs (AMD EPYC).", "HSE06 band edges of a bulk crystal in our DFT code (22 atoms): 20 s on 60 vCPUs (AMD EPYC).", "HSE06 band edges of a bulk crystal in our DFT code (2 atoms): 8 s on 16 vCPUs (AMD EPYC).", "r²SCAN+rVV10 relaxation of a slab in our DFT code, 3 runs (66 to 176 atoms): 60 to 412 s each on 16 vCPUs (AMD EPYC).", "r²SCAN+rVV10 single point of a slab in our DFT code, 3 runs (66 to 176 atoms): 53 to 342 s each on 16 vCPUs (AMD EPYC)."]}